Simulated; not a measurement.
{"material": "R-3m Sb₂Te₃(0001) on C2/c Bi₂Se₃O₁₀(11-1)", "family": "junctions of semiconductors and insulators", "design": {"substrate": "Bi2Se3O10", "film": "Sb2Te3", "fit": 1}, "method": "One abrupt interface between two stoichiometric slabs in vacuum, at 0 K, with the film strained to the substrate. Indices are on the axes of each space group's standard setting. Each crystal was relaxed beforehand in r²SCAN+rVV10 in VASP. The learned potential PET-MAD ranked its faces and endings, and with D3 chose the arrangement, and but for magnetic metals and some other magnets set the film's thinning and inner displacements and each slab's far face, which DFT holds as they are. r²SCAN+rVV10 in our DFT code (PAW, 480 eV, dipole correction) relaxed up to 6 Å on each side of the interface, and the same atoms of each slab alone, for up to three pairs of endings. The values are those of the pair with the highest work of separation less the cost of its two cuts, which is the potential's less what the bare slabs gain in DFT. Band edges are those of the unstrained bulk crystals in HSE06, plus any spin–orbit shift, lined up by the atoms' potentials in each slab's middle, and followed to the interface along any field there. The spin–orbit shifts of Bi₂Se₃O₁₀ and Sb₂Te₃ are HSE06's own, on that build. They're how far the whole zone's edges move, against the mean potential, when the coupling is turned on.", "check_against_measurements": {"summary": "The valence offsets were compared with published measurements on 103 pairs, whatever face was measured, and the conduction offsets on 40, many of them derived from measured gaps. They were 0.91 and 0.93 eV off (root mean square). Half of the valence offsets were within 0.38 eV, but 19 missed by over 1 eV, and the worst by 3.9 eV. Sorted afterwards, those with a face that is said to be made neutral by a partly filled plane, or with a warning of a field, did no better than predicting no change, and those with a gap of over 6 eV were about 1.2 eV off. The work and the dipole are unchecked. About a fifth of the library was added after this comparison: most of its magnets, ordered alloys and semimetals, every crystal of over 24 atoms, and those with Pr, Nd or a noble gas.", "properties": {"valence offset": {"bar": "missed, with a mean error in a change of 0.92 eV, against a bar of 0.35 and 1.76 for predicting no change", "least_change_taken_as_resolved": "0.95 eV"}, "conduction offset": {"bar": "missed, with a mean error in a change of 0.70 eV, against a bar of 0.35 and 1.42 for predicting no change", "least_change_taken_as_resolved": "0.95 eV"}}}, "known_limit": "Our DFT code often warns that a k-mesh, which is shifted off Γ, lacks the crystal's symmetry. For 107 bulk crystals with that warning, the HSE06 gaps were within 0.1 eV of VASP's. Its effect on the slabs is untested.", "warnings": ["Only those faces of Bi₂Se₃O₁₀ that have small cells were tried, so it may have one of lower energy.", "Nothing tests how far the two crystals would react in time, or whether this interface could be grown. Other faces, endings or oxygen contents can give very different values."], "caution": "Some of these results are doubtful; see the notes after them.", "substrate": {"formula": "Bi2Se3O10", "space_group": "C2/c", "lattice_lengths_A": [15.754, 7.417, 8.029], "face": "(11-1)", "cells_in_the_ending": 1, "outer_planes_before_relaxing": "O, BiSeO at 1.4 Å, SeO₃ at 2.0 Å, O₃ at 2.4 Å", "on_the_relaxed_bare_face": "each element's outermost atom lies at a depth of 0.0 Å for O, 1.3 Å for Se and 1.4 Å for Bi", "hse06_gap_eV": 4.45, "r2scan_rvv10_gap_without_spin_orbit_coupling_eV": 3.95, "spin_orbit_coupling_included": true, "bare_ionisation_energy_eV": 7.93, "bare_electron_affinity_eV": 3.49}, "film": {"formula": "Sb2Te3", "space_group": "R-3m", "lattice_lengths_A": [4.282, 4.282, 31.137], "face": "(0001)", "cells_in_the_ending": 1, "outer_planes_before_relaxing": "Te, Sb at 1.7 Å", "on_the_relaxed_bare_face": "each element's outermost atom lies at a depth of 0.0 Å for Te and 1.7 Å for Sb", "note": "The lattice lengths are the unstrained crystal's, and the bare levels the strained film's.", "hse06_gap_eV": null, "r2scan_rvv10_gap_without_spin_orbit_coupling_eV": 0.32, "spin_orbit_coupling_included": true, "bare_ionisation_energy_eV": null, "bare_electron_affinity_eV": null}, "fit": "10 cells of Sb₂Te₃(0001) on 2 of Bi₂Se₃O₁₀(11-1), with [2-1-10] along [1-10], in 159.5 Å² and 390 atoms; the film is strained by +3.4% and −2.9% in the plane and −0.2% along its normal", "values": {"valence_offset_eV": null, "conduction_offset_eV": null, "work_of_separation_J_per_m2": 0.21, "shortest_distance_across_A": 2.94, "interface_dipole_eV": -0.17, "alignment": null}, "standard_errors": {"work_of_separation_J_per_m2": 0.01, "valence_offset_eV": null, "conduction_offset_eV": null, "interface_dipole_eV": 0.04, "shortest_distance_across_A": 0.04}, "definitions": {"valence_offset_eV": "The film's valence edge less the substrate's.", "conduction_offset_eV": "The film's conduction edge less the substrate's.", "work_of_separation_J_per_m2": "The energy to part the interface into two relaxed slabs, with the film still strained.", "shortest_distance_across_A": "The shortest distance between an atom of the substrate and one of the film.", "interface_dipole_eV": "How far joining raises the film's levels against the substrate's, from where a common vacuum level puts them.", "standard_errors": "Rough allowances for tied endings, a field in a slab, charge in r²SCAN's bands or a semimetal's gap on the k-mesh. They aren't statistical, and leave out the method's own error."}, "search": ["the learned potential PET-MAD, with D3's dispersion, relaxed 32 placings of 2 pairs of endings, and has a work of separation of 0.24 J/m² for this one", "Bi₂Se₃O₁₀ ends, before relaxing and in one cell of its face, in O, BiSeO at 1.4 Å, SeO₃ at 2.0 Å, O₃ at 2.4 Å", "Sb₂Te₃ ends, before relaxing and in one cell of its face, in Te, Sb at 1.7 Å"], "other_endings": null, "bonding": "shortest distance across 2.94 Å (Te–O, the film's atom first); contacts within 1.17 times their covalent radii and 0.7 Å of both atoms' shortest: none", "structure": {"cell_A": [[8.706, 0.0, 0.0], [3.217, 18.322, 0.0], [0.0, 0.0, 67.2]], "symbols": "O O Bi Se O O O Se O O O Bi O Se O O Se O Bi O O O Se O O O O Se Bi O O Bi Se O O O O Se O O O Bi O Se O O Se O Bi O O O Se O O O O Se Bi O O Bi Se O O O O Se O O O Bi O Se O O Se O Bi O O O Se O O O O Se Bi O O Bi Se O O O O Se O O O Bi O Se O O Se O Bi O O O Se O O O Se Bi O O O O Bi Se O O O Se O O O Bi O Se O O Se O Bi O O O Se O O O O Se Bi O O Bi Se O O O O Se O O O Bi O Se O O Se O Bi O O O Se O O O O Se Bi O O Bi Se O O O O Se O O O Bi O Se O O Se O Bi O O O Se O O O O Se Bi O O Bi Se O O O O Se O O O Bi O Se O O Se O Bi O O O Se O O O Se Bi O O Te Sb Te Sb Te Te Sb Te Sb Te Te Sb Te Sb Te Te Sb Te Sb Te Te Sb Te Sb Te Te Sb Te Sb Te Te Sb Te Sb Te Te Sb Te Sb Te Te Sb Te Sb Te Te Sb Te Sb Te Te Sb Te Sb Te Te Sb Te Sb Te Te Sb Te Sb Te Te Sb Te Sb Te Te Sb Te Sb Te Te Sb Te Sb Te Te Sb Te Sb Te Te Sb Te Sb Te Te Sb Te Sb Te Te Sb Te Sb Te Te Sb Te Sb Te Te Sb Te Sb Te Te Sb Te Sb Te Te Sb Te Sb Te Te Sb Te Sb Te Te Sb Te Sb Te Te Sb Te Sb Te Te Sb Te Sb Te Te Sb Te Sb Te Te Sb Te Sb Te", "substrate_atoms": 240, "positions_from_the_learned_potential_A": [[3.05, 7.75, 7.12], [6.19, 5.5, 8.52], [6.24, 7.98, 8.79], [2.71, 7.43, 8.66], [2.11, 5.89, 8.94], [1.62, 0.68, 8.95], [4.14, 7.36, 9.56], [7.74, 5.24, 9.17], [2.31, 3.16, 9.23], [1.74, 8.56, 9.36], [7.92, 6.9, 9.7], [3.9, 4.51, 9.75], [4.97, 2.5, 9.9], [1.45, 1.94, 10.07], [7.43, 4.34, 10.58], [6.04, 8.7, 10.81], [6.04, 1.99, 11.09], [2.53, 1.47, 11.33], [9.42, 8.63, 11.49], [5.64, 6.19, 11.71], [2.95, 4.46, 11.78], [5.26, 0.7, 11.88], [5.59, 7.81, 12.21], [9.28, 5.76, 12.08], [5.68, 3.18, 12.34], [2.77, 7.12, 12.41], [8.59, 2.68, 12.57], [2.11, 5.65, 12.64], [7.13, 4.81, 12.78], [7.19, 7.89, 12.92], [9.54, 8.99, 13.84], [3.68, 2.93, 13.99], [8.69, 2.12, 14.11], [2.22, 5.06, 14.18], [8.05, 0.62, 14.36], [5.2, 4.53, 14.55], [1.56, 1.92, 14.61], [2.42, 9.06, 14.62], [5.49, 7.07, 14.8], [7.91, 3.3, 14.97], [5.14, 1.55, 15.07], [7.32, 8.34, 15.12], [8.2, 6.24, 15.22], [4.71, 5.82, 15.64], [1.95, 8.22, 16.02], [3.29, 3.47, 16.14], [9.25, 5.87, 16.52], [5.75, 5.44, 16.95], [6.63, 3.35, 17.04], [2.86, 0.97, 17.1], [6.04, 8.39, 17.19], [8.46, 4.62, 17.37], [2.83, 2.63, 17.55], [6.44, 0.6, 17.56], [8.76, 7.16, 17.62], [8.65, 1.91, 17.8], [3.03, 6.63, 17.99], [8.01, 0.41, 18.05], [1.57, 8.76, 18.17], [4.42, 2.7, 18.32], [6.74, 3.78, 19.27], [6.84, 6.88, 19.42], [3.15, 6.07, 19.54], [5.38, 9.01, 19.6], [2.51, 4.57, 19.79], [8.36, 8.48, 19.97], [4.72, 5.87, 20.03], [8.32, 3.85, 20.04], [2.69, 1.86, 20.22], [2.36, 7.25, 20.4], [8.29, 5.5, 20.49], [4.52, 3.13, 20.55], [5.4, 1.03, 20.64], [1.9, 0.61, 21.07], [7.86, 3.01, 21.45], [6.45, 7.42, 21.56], [6.45, 0.65, 21.95], [2.95, 0.23, 22.37], [9.79, 7.3, 22.46], [6.02, 4.92, 22.52], [3.24, 3.17, 22.62], [2.91, 8.57, 22.79], [5.99, 6.57, 22.97], [0.89, 4.55, 22.98], [5.95, 1.95, 23.04], [3.1, 5.86, 23.22], [8.93, 1.41, 23.41], [2.46, 4.35, 23.47], [7.47, 3.54, 23.6], [7.58, 6.65, 23.75], [9.93, 7.7, 24.76], [4.02, 1.65, 24.77], [0.35, 0.83, 24.94], [2.57, 3.78, 25.02], [5.59, 8.53, 25.17], [5.52, 3.18, 25.41], [1.9, 0.65, 25.44], [2.84, 7.83, 25.41], [5.87, 5.69, 25.57], [8.29, 2.06, 25.8], [5.58, 0.33, 25.85], [7.6, 6.98, 26.04], [8.54, 4.94, 26.19], [5.02, 4.51, 26.47], [2.63, 7.0, 26.91], [3.64, 2.11, 26.99], [0.82, 4.53, 27.54], [6.0, 4.12, 27.78], [7.02, 2.06, 27.64], [8.96, 8.67, 27.84], [6.07, 7.08, 27.9], [8.63, 3.33, 28.38], [3.36, 1.2, 28.38], [4.17, 8.65, 29.02], [9.24, 5.89, 28.53], [8.65, 0.48, 28.26], [5.81, 8.41, 28.82], [1.95, 7.68, 28.85], [4.95, 0.88, 28.95], [6.57, 8.34, 30.26], [9.01, 16.92, 7.12], [3.44, 14.66, 8.52], [3.49, 17.14, 8.79], [8.67, 16.59, 8.66], [8.08, 15.05, 8.94], [7.59, 9.84, 8.95], [10.1, 16.52, 9.56], [5.0, 14.4, 9.17], [8.27, 12.33, 9.23], [7.7, 17.72, 9.36], [5.18, 16.06, 9.7], [9.86, 13.67, 9.75], [2.22, 11.66, 9.9], [7.41, 11.1, 10.07], [4.69, 13.51, 10.58], [3.3, 17.86, 10.81], [3.3, 11.16, 11.09], [8.49, 10.63, 11.33], [6.68, 17.79, 11.49], [2.89, 15.35, 11.71], [8.91, 13.62, 11.78], [2.51, 9.86, 11.88], [11.56, 16.98, 12.21], [6.54, 14.92, 12.08], [2.93, 12.34, 12.34], [8.73, 16.28, 12.41], [5.85, 11.84, 12.57], [8.07, 14.81, 12.64], [4.39, 13.97, 12.78], [4.45, 17.05, 12.92], [6.79, 18.15, 13.84], [9.64, 12.09, 13.99], [5.95, 11.28, 14.11], [8.18, 14.22, 14.18], [5.31, 9.78, 14.36], [2.45, 13.69, 14.55], [7.52, 11.08, 14.61], [8.38, 18.22, 14.62], [11.46, 16.23, 14.8], [5.17, 12.46, 14.97], [2.39, 10.72, 15.07], [4.58, 17.5, 15.12], [5.46, 15.4, 15.22], [10.67, 14.98, 15.64], [7.92, 17.38, 16.02], [9.26, 12.63, 16.14], [6.5, 15.03, 16.52], [3.01, 14.61, 16.95], [3.89, 12.51, 17.04], [8.82, 10.13, 17.1], [3.3, 17.55, 17.19], [5.72, 13.78, 17.37], [8.79, 11.79, 17.55], [3.69, 9.76, 17.56], [6.01, 16.32, 17.62], [5.9, 11.07, 17.8], [8.99, 15.79, 17.99], [5.26, 9.57, 18.05], [7.53, 17.92, 18.17], [10.38, 11.86, 18.32], [3.99, 12.94, 19.27], [4.1, 16.04, 19.42], [9.11, 15.23, 19.54], [11.34, 18.17, 19.6], [8.47, 13.73, 19.79], [5.61, 17.64, 19.97], [10.68, 15.03, 20.03], [5.58, 13.01, 20.04], [8.65, 11.02, 20.22], [8.33, 16.41, 20.4], [5.55, 14.66, 20.49], [10.48, 12.29, 20.55], [2.66, 10.19, 20.64], [7.86, 9.77, 21.07], [5.11, 12.17, 21.45], [3.71, 16.58, 21.56], [3.7, 9.82, 21.95], [8.91, 9.39, 22.37], [7.05, 16.46, 22.46], [3.27, 14.08, 22.52], [9.2, 12.33, 22.62], [8.88, 17.73, 22.79], [3.25, 15.74, 22.97], [6.85, 13.71, 22.98], [3.21, 11.11, 23.04], [9.06, 15.02, 23.22], [6.19, 10.58, 23.41], [8.42, 13.52, 23.47], [4.73, 12.7, 23.6], [4.83, 15.81, 23.75], [7.23, 16.84, 24.79], [9.96, 10.8, 24.77], [6.28, 9.99, 24.94], [8.53, 12.94, 25.02], [11.58, 17.69, 25.18], [2.74, 12.33, 25.37], [7.83, 9.83, 25.45], [8.85, 17.01, 25.39], [3.18, 14.81, 25.54], [5.46, 11.22, 25.76], [2.79, 9.46, 25.9], [4.88, 16.14, 26.04], [5.83, 14.08, 26.12], [11.02, 13.65, 26.45], [8.74, 16.23, 26.94], [9.57, 11.24, 26.99], [6.81, 13.67, 27.47], [3.31, 13.22, 27.73], [4.32, 11.17, 27.67], [6.32, 17.88, 27.85], [3.38, 16.14, 27.85], [5.9, 12.51, 28.35], [9.12, 10.35, 28.35], [10.3, 17.05, 29.59], [6.52, 15.07, 28.42], [6.25, 9.79, 28.0], [3.12, 17.31, 28.98], [7.96, 16.77, 28.87], [1.93, 10.07, 29.08], [4.25, 17.26, 30.16], [3.67, 2.55, 60.08], [1.47, 1.35, 58.39], [1.67, 3.82, 56.42], [8.21, 2.63, 54.47], [1.63, 1.42, 52.78], [1.64, 3.81, 49.75], [3.78, 2.6, 48.05], [1.57, 1.39, 46.08], [1.75, 3.85, 44.11], [8.23, 2.64, 42.42], [1.51, 1.37, 39.39], [1.67, 3.82, 37.7], [3.82, 2.64, 35.81], [1.65, 1.46, 33.79], [1.85, 3.89, 32.05], [6.47, 13.55, 60.08], [4.27, 12.34, 58.39], [4.47, 14.81, 56.42], [11.01, 13.63, 54.47], [4.43, 12.41, 52.78], [4.45, 14.8, 49.75], [6.58, 13.59, 48.05], [4.37, 12.39, 46.08], [4.55, 14.85, 44.11], [11.03, 13.64, 42.42], [4.31, 12.36, 39.39], [4.47, 14.81, 37.7], [6.66, 13.63, 35.75], [4.48, 12.46, 33.74], [4.63, 14.84, 32.04], [4.5, 17.21, 60.08], [11.0, 16.01, 58.39], [7.99, 0.16, 56.42], [9.04, 17.29, 54.47], [11.17, 16.08, 52.78], [7.97, 0.15, 49.75], [4.61, 17.26, 48.05], [11.11, 16.05, 46.08], [8.07, 0.19, 44.11], [9.06, 17.3, 42.42], [11.04, 16.03, 39.39], [7.99, 0.16, 37.7], [4.68, 17.29, 35.73], [11.23, 16.11, 33.72], [8.12, 0.35, 32.18], [8.02, 2.55, 60.08], [5.82, 1.35, 58.39], [6.02, 3.82, 56.42], [3.85, 2.63, 54.47], [5.98, 1.42, 52.78], [6.0, 3.81, 49.75], [8.13, 2.6, 48.05], [5.92, 1.39, 46.08], [6.1, 3.85, 44.11], [3.87, 2.64, 42.42], [5.86, 1.37, 39.39], [6.02, 3.82, 37.7], [8.2, 2.65, 35.75], [6.02, 1.48, 33.79], [6.21, 3.91, 32.05], [4.09, 9.88, 60.08], [1.88, 8.68, 58.39], [2.08, 11.15, 56.42], [8.62, 9.96, 54.47], [2.04, 8.75, 52.78], [2.06, 11.14, 49.75], [4.19, 9.93, 48.05], [1.98, 8.72, 46.08], [2.16, 11.18, 44.11], [8.64, 9.97, 42.42], [1.92, 8.7, 39.39], [2.08, 11.15, 37.7], [4.32, 9.96, 35.77], [2.11, 8.75, 33.82], [2.29, 11.23, 32.09], [10.83, 13.55, 60.08], [8.62, 12.34, 58.39], [8.82, 14.81, 56.42], [6.65, 13.63, 54.47], [8.78, 12.41, 52.78], [8.8, 14.8, 49.75], [10.93, 13.59, 48.05], [8.72, 12.39, 46.08], [8.9, 14.85, 44.11], [6.67, 13.64, 42.42], [8.66, 12.36, 39.39], [8.82, 14.81, 37.7], [11.02, 13.63, 35.73], [8.83, 12.42, 33.75], [9.0, 14.88, 32.07], [8.86, 17.21, 60.08], [6.65, 16.01, 58.39], [3.64, 0.16, 56.42], [4.68, 17.29, 54.47], [6.81, 16.08, 52.78], [3.61, 0.15, 49.75], [8.96, 17.26, 48.05], [6.75, 16.05, 46.08], [3.71, 0.19, 44.11], [4.71, 17.3, 42.42], [6.69, 16.03, 39.39], [3.64, 0.16, 37.7], [9.03, 17.3, 35.72], [6.84, 16.08, 33.75], [3.8, 0.23, 32.14], [1.7, 6.22, 60.08], [8.2, 5.01, 58.39], [8.41, 7.48, 56.42], [6.24, 6.3, 54.47], [8.37, 5.09, 52.78], [8.38, 7.48, 49.75], [1.81, 6.26, 48.05], [8.31, 5.06, 46.08], [8.48, 7.52, 44.11], [6.26, 6.31, 42.42], [8.24, 5.03, 39.39], [8.41, 7.48, 37.7], [1.89, 6.29, 35.75], [8.42, 5.1, 33.75], [8.7, 7.58, 32.13], [8.44, 9.88, 60.08], [6.24, 8.68, 58.39], [6.44, 11.15, 56.42], [4.27, 9.96, 54.47], [6.4, 8.75, 52.78], [6.41, 11.14, 49.75], [8.54, 9.93, 48.05], [6.34, 8.72, 46.08], [6.51, 11.18, 44.11], [4.29, 9.97, 42.42], [6.27, 8.7, 39.39], [6.44, 11.15, 37.7], [8.61, 9.97, 35.74], [6.46, 8.81, 33.74], [6.63, 11.23, 32.05], [6.06, 6.22, 60.08], [3.85, 5.01, 58.39], [4.05, 7.48, 56.42], [1.88, 6.3, 54.47], [4.01, 5.09, 52.78], [4.03, 7.48, 49.75], [6.16, 6.26, 48.05], [3.95, 5.06, 46.08], [4.13, 7.52, 44.11], [1.91, 6.31, 42.42], [3.89, 5.03, 39.39], [4.05, 7.48, 37.7], [6.25, 6.3, 35.74], [4.05, 5.08, 33.77], [4.19, 7.52, 32.16]], "relaxed_positions_A": [[3.05, 7.75, 7.12], [6.19, 5.5, 8.52], [6.24, 7.98, 8.79], [2.71, 7.43, 8.66], [2.11, 5.89, 8.94], [1.62, 0.68, 8.95], [4.14, 7.36, 9.56], [7.74, 5.24, 9.17], [2.31, 3.16, 9.23], [1.74, 8.56, 9.36], [7.92, 6.9, 9.7], [3.9, 4.51, 9.75], [4.97, 2.5, 9.9], [1.45, 1.94, 10.07], [7.43, 4.34, 10.58], [6.04, 8.7, 10.81], [6.04, 1.99, 11.09], [2.53, 1.47, 11.33], [9.42, 8.63, 11.49], [5.64, 6.19, 11.71], [2.95, 4.46, 11.78], [5.26, 0.7, 11.88], [5.59, 7.81, 12.21], [9.28, 5.76, 12.08], [5.68, 3.18, 12.34], [2.77, 7.12, 12.41], [8.59, 2.68, 12.57], [2.11, 5.65, 12.64], [7.13, 4.81, 12.78], [7.19, 7.89, 12.92], [9.54, 8.99, 13.84], [3.68, 2.93, 13.99], [8.69, 2.12, 14.11], [2.22, 5.06, 14.18], [8.05, 0.62, 14.36], [5.2, 4.53, 14.55], [1.56, 1.92, 14.61], [2.42, 9.06, 14.62], [5.49, 7.07, 14.8], [7.91, 3.3, 14.97], [5.14, 1.55, 15.07], [7.32, 8.34, 15.12], [8.2, 6.24, 15.22], [4.71, 5.82, 15.64], [1.95, 8.22, 16.02], [3.29, 3.47, 16.14], [9.25, 5.87, 16.52], [5.75, 5.44, 16.95], [6.63, 3.35, 17.04], [2.86, 0.97, 17.1], [6.04, 8.39, 17.19], [8.46, 4.62, 17.37], [2.83, 2.63, 17.55], [6.44, 0.6, 17.56], [8.76, 7.16, 17.62], [8.65, 1.91, 17.8], [3.03, 6.63, 17.99], [8.01, 0.41, 18.05], [1.57, 8.76, 18.17], [4.42, 2.7, 18.32], [6.74, 3.78, 19.27], [6.84, 6.88, 19.42], [3.15, 6.07, 19.54], [5.38, 9.01, 19.6], [2.51, 4.57, 19.79], [8.36, 8.48, 19.97], [4.72, 5.87, 20.03], [8.32, 3.85, 20.04], [2.69, 1.86, 20.22], [2.36, 7.25, 20.4], [8.29, 5.5, 20.49], [4.52, 3.13, 20.55], [5.4, 1.03, 20.64], [1.9, 0.61, 21.07], [7.86, 3.01, 21.45], [6.45, 7.42, 21.56], [6.45, 0.65, 21.95], [2.95, 0.23, 22.37], [9.79, 7.3, 22.46], [6.02, 4.92, 22.52], [3.24, 3.17, 22.62], [2.91, 8.57, 22.79], [5.99, 6.57, 22.97], [0.89, 4.55, 22.98], [5.95, 1.95, 23.04], [3.1, 5.86, 23.22], [8.93, 1.41, 23.41], [2.46, 4.35, 23.47], [7.47, 3.54, 23.6], [7.58, 6.65, 23.75], [9.95, 7.69, 24.76], [4.02, 1.64, 24.79], [0.32, 0.82, 24.94], [2.57, 3.79, 25.01], [5.6, 8.51, 25.14], [5.48, 3.21, 25.32], [1.85, 0.7, 25.49], [2.86, 7.82, 25.41], [5.87, 5.69, 25.53], [8.16, 2.02, 25.76], [5.58, 0.33, 25.85], [7.62, 6.94, 26.06], [8.58, 4.89, 26.05], [5.06, 4.5, 26.44], [2.64, 7.04, 26.93], [3.63, 2.13, 26.98], [0.86, 4.6, 27.43], [6.13, 4.1, 27.67], [7.14, 2.03, 27.73], [8.95, 8.68, 27.82], [6.02, 7.04, 27.85], [8.78, 3.32, 28.27], [3.32, 1.22, 28.36], [4.16, 8.65, 28.97], [9.1, 5.97, 28.32], [8.8, 0.47, 28.11], [5.8, 8.37, 28.79], [1.93, 7.71, 28.87], [4.91, 0.87, 28.92], [6.58, 8.3, 30.2], [9.01, 16.92, 7.12], [3.44, 14.66, 8.52], [3.49, 17.14, 8.79], [8.67, 16.59, 8.66], [8.08, 15.05, 8.94], [7.59, 9.84, 8.95], [10.1, 16.52, 9.56], [5.0, 14.4, 9.17], [8.27, 12.33, 9.23], [7.7, 17.72, 9.36], [5.18, 16.06, 9.7], [9.86, 13.67, 9.75], [2.22, 11.66, 9.9], [7.41, 11.1, 10.07], [4.69, 13.51, 10.58], [3.3, 17.86, 10.81], [3.3, 11.16, 11.09], [8.49, 10.63, 11.33], [6.68, 17.79, 11.49], [2.89, 15.35, 11.71], [8.91, 13.62, 11.78], [2.51, 9.86, 11.88], [11.56, 16.98, 12.21], [6.54, 14.92, 12.08], [2.93, 12.34, 12.34], [8.73, 16.28, 12.41], [5.85, 11.84, 12.57], [8.07, 14.81, 12.64], [4.39, 13.97, 12.78], [4.45, 17.05, 12.92], [6.79, 18.15, 13.84], [9.64, 12.09, 13.99], [5.95, 11.28, 14.11], [8.18, 14.22, 14.18], [5.31, 9.78, 14.36], [2.45, 13.69, 14.55], [7.52, 11.08, 14.61], [8.38, 18.22, 14.62], [11.46, 16.23, 14.8], [5.17, 12.46, 14.97], [2.39, 10.72, 15.07], [4.58, 17.5, 15.12], [5.46, 15.4, 15.22], [10.67, 14.98, 15.64], [7.92, 17.38, 16.02], [9.26, 12.63, 16.14], [6.5, 15.03, 16.52], [3.01, 14.61, 16.95], [3.89, 12.51, 17.04], [8.82, 10.13, 17.1], [3.3, 17.55, 17.19], [5.72, 13.78, 17.37], [8.79, 11.79, 17.55], [3.69, 9.76, 17.56], [6.01, 16.32, 17.62], [5.9, 11.07, 17.8], [8.99, 15.79, 17.99], [5.26, 9.57, 18.05], [7.53, 17.92, 18.17], [10.38, 11.86, 18.32], [3.99, 12.94, 19.27], [4.1, 16.04, 19.42], [9.11, 15.23, 19.54], [11.34, 18.17, 19.6], [8.47, 13.73, 19.79], [5.61, 17.64, 19.97], [10.68, 15.03, 20.03], [5.58, 13.01, 20.04], [8.65, 11.02, 20.22], [8.33, 16.41, 20.4], [5.55, 14.66, 20.49], [10.48, 12.29, 20.55], [2.66, 10.19, 20.64], [7.86, 9.77, 21.07], [5.11, 12.17, 21.45], [3.71, 16.58, 21.56], [3.7, 9.82, 21.95], [8.91, 9.39, 22.37], [7.05, 16.46, 22.46], [3.27, 14.08, 22.52], [9.2, 12.33, 22.62], [8.88, 17.73, 22.79], [3.25, 15.74, 22.97], [6.85, 13.71, 22.98], [3.21, 11.11, 23.04], [9.06, 15.02, 23.22], [6.19, 10.58, 23.41], [8.42, 13.52, 23.47], [4.73, 12.7, 23.6], [4.83, 15.81, 23.75], [7.23, 16.85, 24.77], [9.97, 10.79, 24.81], [6.27, 9.98, 24.94], [8.54, 12.95, 25.02], [11.58, 17.66, 25.14], [2.73, 12.35, 25.34], [7.8, 9.85, 25.47], [8.85, 17.0, 25.41], [3.19, 14.8, 25.5], [5.39, 11.19, 25.74], [2.8, 9.47, 25.89], [4.89, 16.1, 26.05], [5.87, 14.05, 26.04], [11.05, 13.66, 26.44], [8.7, 16.25, 26.95], [9.57, 11.25, 27.0], [6.84, 13.75, 27.42], [3.4, 13.24, 27.67], [4.41, 11.18, 27.72], [6.29, 17.91, 27.83], [3.3, 16.12, 27.77], [6.02, 12.51, 28.28], [9.1, 10.34, 28.34], [10.27, 17.24, 29.44], [6.4, 15.15, 28.29], [6.25, 9.74, 27.94], [3.13, 17.32, 28.9], [7.93, 16.83, 28.89], [1.91, 10.02, 29.08], [4.23, 17.21, 30.08], [3.66, 2.56, 60.12], [1.46, 1.35, 58.44], [1.66, 3.82, 56.46], [8.2, 2.64, 54.51], [1.62, 1.42, 52.82], [1.64, 3.81, 49.79], [3.77, 2.6, 48.1], [1.56, 1.4, 46.12], [1.74, 3.86, 44.16], [8.22, 2.65, 42.47], [1.5, 1.37, 39.44], [1.66, 3.82, 37.74], [3.82, 2.63, 35.84], [1.65, 1.46, 33.83], [1.86, 3.88, 32.07], [6.46, 13.55, 60.12], [4.26, 12.34, 58.44], [4.46, 14.82, 56.46], [11.0, 13.63, 54.51], [4.42, 12.42, 52.82], [4.44, 14.81, 49.79], [6.57, 13.59, 48.1], [4.36, 12.39, 46.12], [4.54, 14.85, 44.16], [11.02, 13.64, 42.47], [4.3, 12.36, 39.44], [4.46, 14.82, 37.74], [6.67, 13.63, 35.78], [4.48, 12.47, 33.77], [4.63, 14.85, 32.06], [4.5, 17.21, 60.12], [11.0, 16.01, 58.44], [7.98, 0.16, 56.46], [9.03, 17.29, 54.51], [11.16, 16.08, 52.82], [7.96, 0.15, 49.79], [4.6, 17.26, 48.1], [11.1, 16.05, 46.12], [8.06, 0.19, 44.16], [9.05, 17.3, 42.47], [11.04, 16.03, 39.44], [7.98, 0.16, 37.74], [4.68, 17.28, 35.73], [11.22, 16.11, 33.76], [8.13, 0.34, 32.18], [8.02, 2.56, 60.12], [5.81, 1.35, 58.44], [6.01, 3.82, 56.46], [3.84, 2.64, 54.51], [5.97, 1.42, 52.82], [5.99, 3.81, 49.79], [8.12, 2.6, 48.1], [5.91, 1.4, 46.12], [6.09, 3.86, 44.16], [3.87, 2.65, 42.47], [5.85, 1.37, 39.44], [6.01, 3.82, 37.74], [8.19, 2.65, 35.74], [6.03, 1.49, 33.81], [6.21, 3.91, 32.05], [4.08, 9.88, 60.12], [1.87, 8.68, 58.44], [2.08, 11.15, 56.46], [8.61, 9.96, 54.51], [2.04, 8.75, 52.82], [2.05, 11.14, 49.79], [4.18, 9.93, 48.1], [1.98, 8.73, 46.12], [2.15, 11.19, 44.16], [8.64, 9.97, 42.47], [1.91, 8.7, 39.44], [2.08, 11.15, 37.74], [4.32, 9.96, 35.78], [2.1, 8.74, 33.81], [2.3, 11.24, 32.11], [10.82, 13.55, 60.12], [8.61, 12.34, 58.44], [8.81, 14.82, 56.46], [6.65, 13.63, 54.51], [8.77, 12.42, 52.82], [8.79, 14.81, 49.79], [10.92, 13.59, 48.1], [8.71, 12.39, 46.12], [8.89, 14.85, 44.16], [6.67, 13.64, 42.47], [8.65, 12.36, 39.44], [8.81, 14.82, 37.74], [11.01, 13.64, 35.75], [8.83, 12.43, 33.78], [9.0, 14.87, 32.06], [8.85, 17.21, 60.12], [6.64, 16.01, 58.44], [3.63, 0.16, 56.46], [4.68, 17.29, 54.51], [6.81, 16.08, 52.82], [3.6, 0.15, 49.79], [8.95, 17.26, 48.1], [6.75, 16.05, 46.12], [3.71, 0.19, 44.16], [4.7, 17.3, 42.47], [6.68, 16.03, 39.44], [3.63, 0.16, 37.74], [9.03, 17.3, 35.74], [6.84, 16.08, 33.77], [3.78, 0.2, 32.12], [1.69, 6.22, 60.12], [8.2, 5.02, 58.44], [8.4, 7.49, 56.46], [6.23, 6.3, 54.51], [8.36, 5.09, 52.82], [8.37, 7.48, 49.79], [1.8, 6.27, 48.1], [8.3, 5.06, 46.12], [8.48, 7.52, 44.16], [6.25, 6.31, 42.47], [8.24, 5.04, 39.44], [8.4, 7.49, 37.74], [1.89, 6.29, 35.75], [8.43, 5.12, 33.75], [8.71, 7.6, 32.1], [8.43, 9.88, 60.12], [6.23, 8.68, 58.44], [6.43, 11.15, 56.46], [4.26, 9.96, 54.51], [6.39, 8.75, 52.82], [6.41, 11.14, 49.79], [8.54, 9.93, 48.1], [6.33, 8.73, 46.12], [6.51, 11.19, 44.16], [4.28, 9.97, 42.47], [6.27, 8.7, 39.44], [6.43, 11.15, 37.74], [8.6, 9.97, 35.75], [6.45, 8.82, 33.8], [6.62, 11.23, 32.08], [6.05, 6.22, 60.12], [3.84, 5.02, 58.44], [4.05, 7.49, 56.46], [1.88, 6.3, 54.51], [4.0, 5.09, 52.82], [4.02, 7.48, 49.79], [6.15, 6.27, 48.1], [3.94, 5.06, 46.12], [4.12, 7.52, 44.16], [1.9, 6.31, 42.47], [3.88, 5.04, 39.44], [4.05, 7.49, 37.74], [6.25, 6.29, 35.75], [4.05, 5.09, 33.79], [4.18, 7.51, 32.16]], "largest_force_eV_per_A": 0.051}, "notes_on_the_results": {"warnings": ["Over the whole zone, and with spin–orbit coupling, HSE06 leaves Sb₂Te₃ next to no gap, so it has no band edges to line up.", "The joined cell has rearranged, moving an atom of O in Bi₂Se₃O₁₀ by 1.3 Å, and another search could end elsewhere.", "The comparison with measurements had no search of the whole zone, and took every spin–orbit shift from r²SCAN, so it doesn't test how the edges of Bi₂Se₃O₁₀ are found here.", "Another pair of endings ties with the first, in this ranking or in the potential's alone, so its values could have come first."], "why_null": "Values of hse06_gap_eV, bare_ionisation_energy_eV, bare_electron_affinity_eV, valence_offset_eV, conduction_offset_eV, alignment and other_endings that aren't known to be sound are left out."}, "run_times": ["structure search with the learned potential PET-MAD and D3 (390 atoms): 1,964 s on 16 vCPUs (Intel Xeon).", "r²SCAN+rVV10 potentials and edges of a bulk crystal in our DFT code, 2 runs (5 to 30 atoms): 5 to 12 s each on 16 vCPUs (AMD EPYC).", "HSE06 band edges of a bulk crystal in our DFT code (30 atoms): 10 s on 60 vCPUs (AMD EPYC).", "HSE06 band edges of a bulk crystal in our DFT code (5 atoms): 10 s on 16 vCPUs (AMD EPYC).", "r²SCAN+rVV10 relaxation of a slab in our DFT code, 2 runs (390 atoms): 1,983 to 2,283 s each on 60 vCPUs (AMD EPYC).", "r²SCAN+rVV10 single point of a slab in our DFT code, 2 runs (390 atoms): 963 to 1,021 s each on 60 vCPUs (AMD EPYC).", "r²SCAN+rVV10 relaxation of a slab in our DFT code, 3 runs (150 to 240 atoms): 168 to 693 s each on 16 vCPUs (AMD EPYC, Intel Xeon).", "r²SCAN+rVV10 single point of a slab in our DFT code, 3 runs (150 to 240 atoms): 364 to 505 s each on 16 vCPUs (AMD EPYC, Intel Xeon).", "HSE06 band edges of Bi₂Se₃O₁₀, at listed points and over the zone, in our DFT code (30 atoms): 31 s on 16 vCPUs (Intel Xeon).", "HSE06 band edges of Bi₂Se₃O₁₀ over the zone, without and with spin–orbit coupling, each started from r²SCAN, in our DFT code (30 atoms): 659 s on 16 vCPUs (Intel Xeon).", "HSE06 band edges of Sb₂Te₃, at listed points and over the zone, in our DFT code (5 atoms): 10 s on 16 vCPUs (AMD EPYC).", "HSE06 band edges of Sb₂Te₃ over the zone, without and with spin–orbit coupling, each started from r²SCAN, in our DFT code (5 atoms): 398 s on 16 vCPUs (Intel Xeon)."]}